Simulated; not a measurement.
{"property": "how strain changes a point defect's energies", "host": "silicon", "formula": "Si", "defect": "Sb on a site of Si paired with Zn on a site of Si", "symbol": "Sb_Si–Zn_Si", "method": "Plane-wave PAW DFT, in a supercell of 256 sites with one k-point away from Γ, Gaussian smearing of 0.01 eV and no symmetry, at 0 K and without vibrations, dispersion or spin–orbit coupling. Each charge starts from its own lowest site, structure and spin, which a search of many sites, rebonded shapes and random moves had found in r²SCAN and HSE06, without strain and with an older build. HSE06 relaxed the atoms to 0.005 eV/Å without strain, and to 0.01 at each strain of the series. DD-r²SCAN and r²SCAN each moved the atoms again, without strain. Each method has its own lattice and elastic constants, and its cutoff's middle is 390 eV in HSE06, 450 eV in DD-r²SCAN and 450 eV in r²SCAN. DD-r²SCAN is a dielectric-dependent global hybrid on r²SCAN, whose 8.5% of exact exchange is the inverse of r²SCAN's optical permittivity. G₀W₀ gives only the slope of the host's gap, on r²SCAN's orbitals and lattice and among 6×6×6 k-points, and warned that its gap or screening isn't converged. Each relaxed cell was searched for lower electronic states, with an open shell's net spin held. A strained one starts from the unstrained structure and magnetic order, so another form may come lower under strain. Dipoles come from the stress less the perfect supercell's, averaged over the defect's own symmetry. Charged formation energies have Kumagai and Oba's correction, with r²SCAN's static permittivity and its slope in the strain. Their dipoles take the band edge's own slope, in place of the program's estimated offset.", "known_error": "Against measurements, and as a share of their mean size, HSE06 missed the volumes of 12 dopants in Si, Ge, GaAs and diamond by 20% on average, the pressure shifts of 16 levels in Si, Ge, GaAs and InP by 19%, and the traceless dipoles of 6 defects in Si and diamond by 26%, with every clear sign right. Most of those levels' shifts are largely the band's own. No other host was checked, and so no oxide or nitride.", "definitions": "Strain and stress are positive in tension. The conventional cell's a lies along x and its b in the plane of x and y, and tensors are listed as xx, yy, zz, yz, xz and xy. The elastic dipole is minus the formation energy's slope in the strain, with the atoms' chemical potentials fixed. The relaxation volume is that energy's slope in the pressure, where 1 Å³ is 6.24 meV/GPa. It's the crystal's change of volume at a fixed number of sites. An atom's listed neighbours are only its nearest, and may leave out bonds that are over about a tenth longer. A charged defect's values depend on where its electrons go, and have the Fermi level tied to the valence band's top unless they name the conduction band. Where a strain splits either edge, dipoles and slopes take its mean, while the series takes the highest valence state and the lowest conduction one. Under biaxial strain the crystal is a film on the named plane with a free face, and under uniaxial stress a bar along the named direction with free sides, both by linear elasticity. Slopes are for the printed orientation under each equivalent plane or direction. The series takes at each sign the one that lowers the energy most, as if the defect could turn. Each charge is oriented and turned by itself, so the difference of two charges' printed slopes needn't be a level's.", "notes": [], "host_crystal": {"space_group": "Fd-3m", "a_b_c_Å": {"HSE06": [5.439, 5.439, 5.439], "DD-r²SCAN": [5.438, 5.438, 5.438], "r²SCAN": [5.444, 5.444, 5.444]}, "volume_per_atom_Å3": {"HSE06": 20.11, "DD-r²SCAN": 20.1, "r²SCAN": 20.17}, "bulk_modulus_GPa": {"HSE06": 98, "DD-r²SCAN": 99, "r²SCAN": 97}, "elastic_constants_in_HSE06_GPa": {"C11": 169, "C12": 63, "C44": 81}, "band_gap_eV": {"HSE06": 1.14, "DD-r²SCAN": 1.13, "r²SCAN": 0.77}, "gap_under_pressure_meV_per_GPa": {"HSE06": -17.8, "DD-r²SCAN": -17.0, "r²SCAN": -17.7, "G₀W₀": -15.4}, "dipole_to_add_per_unit_charge_for_the_conduction_band_in_HSE06_eV": [-1.7, -1.7, -1.7, 0.0, 0.0, 0.0]}, "states": [{"charge": 0, "net_spin_μB": 1, "structure_in_HSE06": {"point_group_within_0.04_Å": "m", "in_words": "One Sb has 3 Si at 2.54 to 2.55 Å and 1 Zn at 2.58 Å, and lies on a site of Si, which in the perfect crystal has 4 neighbours at a mean 2.35 Å. One Zn has 3 Si at 2.33 to 2.46 Å and 1 Sb at 2.58 Å, and lies 0.28 Å from a site of Si, which in the perfect crystal has 4 neighbours at a mean 2.35 Å. The largest moments, in μB, are 0.24 on Si and 0.13 on Zn.", "nearest_atoms_Å": ["Sb -0.72 0.78 -0.72", "Zn 0.72 -0.78 0.72", "Si -0.79 -1.95 2.06", "Si 2.06 -1.95 -0.79", "Si 2.04 0.83 2.04", "Si 0.68 2.26 -2.24", "Si -2.24 2.26 0.68", "Si -2.22 -0.64 -2.22"]}, "Bader_charges_and_volumes_in_HSE06": "Sb -0.32 e and 30.3 Å³; Zn +0.15 e and 17.3 Å³", "elastic_dipole_eV": {"HSE06": [9.0, 7.4, 9.0, -2.2, -2.3, -2.2], "DD-r²SCAN": [8.7, 6.8, 8.7, -2.3, -2.1, -2.3], "r²SCAN": [8.6, 6.3, 8.6, -2.2, -1.9, -2.2]}, "relaxation_volume_Å3": {"HSE06": 13.9, "DD-r²SCAN": 13.1, "r²SCAN": 12.9}, "slopes_of_the_formation_energy": {"meV_per_%_of_biaxial_strain": {"(0 0 1), (1 0 0)": {"HSE06": -97, "DD-r²SCAN": -91, "r²SCAN": -86}, "(0 1 0)": {"HSE06": -125, "DD-r²SCAN": -125, "r²SCAN": -125}}, "meV_per_%_of_strain_under_uniaxial_stress": {"[1 1 0], [0 1 1]": {"HSE06": -22, "DD-r²SCAN": -18, "r²SCAN": -17}, "[1 -1 0], [0 1 -1]": {"HSE06": -69, "DD-r²SCAN": -67, "r²SCAN": -64}, "[1 0 -1]": {"HSE06": -83, "DD-r²SCAN": -81, "r²SCAN": -79}, "[1 0 1]": {"HSE06": -35, "DD-r²SCAN": -36, "r²SCAN": -39}}}}, {"charge": -1, "net_spin_μB": 0, "structure_in_HSE06": {"point_group_within_0.04_Å": "3m", "in_words": "One Sb has 3 Si at 2.54 Å and 1 Zn at 2.58 Å, and lies on a site of Si, which in the perfect crystal has 4 neighbours at a mean 2.35 Å. One Zn has 3 Si at 2.33 Å and 1 Sb at 2.58 Å, and lies 0.30 Å from a site of Si, which in the perfect crystal has 4 neighbours at a mean 2.35 Å.", "nearest_atoms_Å": ["Sb -0.74 0.74 0.74", "Zn 0.74 -0.74 -0.74", "Si 1.97 0.82 -1.97", "Si 1.97 -1.97 0.82", "Si -0.82 -1.97 -1.97", "Si -2.25 -0.65 2.25", "Si -2.25 2.25 -0.65", "Si 0.65 2.25 2.25"]}, "Bader_charges_and_volumes_in_HSE06": "Sb -0.26 e and 29.8 Å³; Zn +0.14 e and 16.7 Å³", "elastic_dipole_eV": {"HSE06": [8.1, 8.1, 8.1, -0.4, 0.4, 0.4], "DD-r²SCAN": [7.7, 7.7, 7.7, -0.3, 0.3, 0.3], "r²SCAN": [7.5, 7.5, 7.5, -0.3, 0.3, 0.3]}, "relaxation_volume_Å3": {"HSE06": 13.2, "DD-r²SCAN": 12.5, "r²SCAN": 12.4}, "relaxation_volume_with_the_Fermi_level_at_the_conduction_band_Å3": {"HSE06": 16.0, "DD-r²SCAN": 15.2, "r²SCAN": 15.2}, "slopes_of_the_formation_energy": {"meV_per_%_of_biaxial_strain": {"(0 0 1), (0 1 0), (1 0 0)": {"HSE06": -101, "DD-r²SCAN": -98, "r²SCAN": -95}}, "meV_per_%_of_strain_under_uniaxial_stress": {"[1 1 0], [1 0 1], [0 1 -1]": {"HSE06": -52, "DD-r²SCAN": -49, "r²SCAN": -48}, "[1 -1 0], [1 0 -1], [0 1 1]": {"HSE06": -43, "DD-r²SCAN": -42, "r²SCAN": -41}}}}], "levels": [{"transition": "(0/-1)", "above_the_valence_band_eV": {"HSE06": 0.31, "DD-r²SCAN": 0.3, "r²SCAN": 0.16}, "growth_of_its_distance_from_the_valence_band_meV_per_GPa": {"HSE06": -4, "DD-r²SCAN": -4, "r²SCAN": -3}, "growth_of_its_distance_from_the_conduction_band_meV_per_GPa": {"HSE06": -13, "DD-r²SCAN": -13, "r²SCAN": -14}}], "agreement_of_the_methods": "Each of the defect's volumes and slopes has 3 methods. Of the 14 that aren't close to zero, they agree on every sign, and their range is a median 7% of the largest size.", "series_in_HSE06": {"hydrostatic_pressure": {"volume_change_%": [-1.5, 0.0, 1.5], "pressure_GPa": [1.52, 0.0, -1.42], "band_gap_eV": [1.109, 1.136, 1.162], "charge_0": {"change_in_formation_energy_meV": [128, 0, -127], "mean_distance_from_Sb_to_its_3_nearest_Si_Å": [2.53, 2.541, 2.552], "mean_distance_from_Zn_to_its_3_nearest_Si_Å": [2.362, 2.377, 2.392]}, "charge_-1": {"change_in_formation_energy_meV": [121, 0, -120], "mean_distance_from_Sb_to_its_3_nearest_Si_Å": [2.529, 2.539, 2.55], "mean_distance_from_Zn_to_its_3_nearest_Si_Å": [2.319, 2.331, 2.343]}, "(0/-1)_above_the_valence_band_eV": [0.306, 0.313, 0.319]}, "biaxial_strain_on_(0 0 1)_unless_another_is_named": {"strain_%": [-2.0, -1.0, 0.0, 1.0, 2.0], "stress_GPa": [-3.92, -1.9, 0.0, 1.8, 3.49], "volume_change_per_unit_strain": 1.26, "band_gap_eV": [0.89, 1.015, 1.136, 0.965, 0.799], "rise_of_the_valence_top_beyond_its_mean_slope_meV": [97, 46, 0, 86, 169], "what_spin–orbit_coupling_would_add_to_that_rise_meV": [0, 0, 0, -14, -16], "charge_0": {"plane": ["(0 0 1)", "(0 0 1)", null, "(0 1 0)", "(0 1 0)"], "change_in_formation_energy_meV": [125, 72, 0, -135, -283], "mean_distance_from_Sb_to_its_3_nearest_Si_Å": [2.522, 2.531, 2.541, 2.549, 2.558], "mean_distance_from_Zn_to_its_3_nearest_Si_Å": [2.349, 2.36, 2.377, 2.386, 2.394]}, "charge_-1": {"change_in_formation_energy_meV": [99, 54, 0, -189, -379], "mean_distance_from_Sb_to_its_3_nearest_Si_Å": [2.522, 2.53, 2.539, 2.549, 2.558], "mean_distance_from_Zn_to_its_3_nearest_Si_Å": [2.311, 2.321, 2.331, 2.341, 2.352]}, "(0/-1)_above_the_valence_band_eV": [0.287, 0.294, 0.313, 0.259, 0.217]}, "uniaxial_stress_along_[1 1 0]_unless_another_is_named": {"strain_%": [-1.0, 0.0, 1.0], "stress_GPa": [-1.76, 0.0, 1.7], "volume_change_per_unit_strain": 0.59, "band_gap_eV": [1.027, 1.136, 1.048], "rise_of_the_valence_top_beyond_its_mean_slope_meV": [74, 0, 40], "what_spin–orbit_coupling_would_add_to_that_rise_meV": [-13, 0, -5], "charge_0": {"direction": ["[1 1 0]", null, "[1 0 -1]"], "change_in_formation_energy_meV": [-2, 0, -83], "mean_distance_from_Sb_to_its_3_nearest_Si_Å": [2.535, 2.541, 2.547], "mean_distance_from_Zn_to_its_3_nearest_Si_Å": [2.364, 2.377, 2.384]}, "charge_-1": {"direction": ["[1 -1 0]", null, "[1 1 0]"], "change_in_formation_energy_meV": [-32, 0, -92], "mean_distance_from_Sb_to_its_3_nearest_Si_Å": [2.536, 2.539, 2.545], "mean_distance_from_Zn_to_its_3_nearest_Si_Å": [2.328, 2.331, 2.337]}, "(0/-1)_above_the_valence_band_eV": [0.283, 0.313, 0.303]}}, "run_times": ["HSE06 relaxation and search for lower states of the perfect supercell, in the DFT code (256 atoms): 30 s on one H200.", "HSE06 relaxation and search for lower states, in the DFT code, 2 runs (256 atoms): 39 to 73 s each on one H100.", "HSE06 relaxations and searches for lower states under strain of the perfect supercell, in the DFT code, 3 runs (256 atoms): 59 to 105 s each on one H100.", "HSE06 relaxations and searches for lower states under strain of the perfect supercell, in the DFT code, 3 runs (256 atoms): 56 to 65 s each on one H200.", "HSE06 relaxations and searches for lower states under strain, in the DFT code, 2 runs (256 atoms): 252 to 312 s each on one H100.", "DD-r²SCAN relaxation and search for lower states of the perfect supercell, in the DFT code (256 atoms): 47 s on one H200.", "DD-r²SCAN relaxation and search for lower states, in the DFT code, 2 runs (256 atoms): 54 to 59 s each on one H100.", "r²SCAN relaxation and search for lower states of the perfect supercell, in the DFT code (256 atoms): 158 s on 16 vCPUs (AMD EPYC).", "r²SCAN relaxation and search for lower states, in the DFT code, 2 runs (256 atoms): 345 to 632 s each on 16 vCPUs (Intel Xeon)."]}